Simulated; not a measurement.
{"material": "R-3m RbTmO₂(0001) on P6₃/mmc SrAgP(10-12)", "family": "junctions of semiconductors and insulators", "design": {"substrate": "SrAgP", "film": "RbTmO2", "fit": 1}, "method": "One abrupt interface between two stoichiometric slabs in vacuum, at 0 K, with the film strained to the substrate. Indices are on the axes of each space group's standard setting. Each crystal was relaxed beforehand in r²SCAN+rVV10 in VASP. The learned potential PET-MAD ranked its faces and endings, and with D3 chose the arrangement, and but for magnetic metals and some other magnets set the film's thinning and inner displacements and each slab's far face, which DFT holds as they are. r²SCAN+rVV10 in our DFT code (PAW, 480 eV, dipole correction) relaxed up to 6 Å on each side of the interface, and the same atoms of each slab alone, for up to three pairs of endings. The values are those of the pair with the highest work of separation less the cost of its two cuts, which is the potential's less what the bare slabs gain in DFT. Band edges are those of the unstrained bulk crystals in HSE06, plus any spin–orbit shift from r²SCAN in VASP, lined up by the atoms' potentials in each slab's middle, and followed to the interface along any field there.", "check_against_measurements": {"summary": "The valence offsets were compared with published measurements on 103 pairs, whatever face was measured, and the conduction offsets on 40, many of them derived from measured gaps. They were 0.91 and 0.93 eV off (root mean square). Half of the valence offsets were within 0.38 eV, but 19 missed by over 1 eV, and the worst by 3.9 eV. Sorted afterwards, those with a face that is said to be made neutral by a partly filled plane, or with a warning of a field, did no better than predicting no change, and those with a gap of over 6 eV were about 1.2 eV off. The work and the dipole are unchecked. About a fifth of the library was added after this comparison: most of its magnets, ordered alloys and semimetals, every crystal of over 24 atoms, and those with Pr, Nd or a noble gas.", "properties": {"valence offset": {"bar": "missed, with a mean error in a change of 0.92 eV, against a bar of 0.35 and 1.76 for predicting no change", "least_change_taken_as_resolved": "0.95 eV"}, "conduction offset": {"bar": "missed, with a mean error in a change of 0.70 eV, against a bar of 0.35 and 1.42 for predicting no change", "least_change_taken_as_resolved": "0.95 eV"}}}, "known_limit": "Where our DFT code holds a lanthanide's 4f shell in the core, it uses pslibrary's PAW files with an added f projector. That projector was set by agreement with VASP, so a repeat in VASP isn't wholly independent.", "warnings": ["The 4f electrons of Tm are held in the core, as for a trivalent atom, by pslibrary's PAW files with an added f projector that was set by agreement with VASP.", "Nothing tests how far the two crystals would react in time, or whether this interface could be grown. Other faces, endings or oxygen contents can give very different values."], "caution": "Some of these results are doubtful; see the notes after them.", "substrate": {"formula": "SrAgP", "space_group": "P6_3/mmc", "lattice_lengths_A": [4.394, 4.394, 8.251], "face": "(10-12)", "cells_in_the_ending": 1, "outer_planes_before_relaxing": "AgP, Sr₂ at 0.5 Å, AgP at 0.9 Å, AgP at 2.8 Å", "on_the_relaxed_bare_face": "each element's outermost atom lies at a depth of 0.0 Å for Ag, 0.1 Å for P and 0.2 Å for Sr", "hse06_gap_eV": 0.94, "r2scan_rvv10_gap_without_spin_orbit_coupling_eV": 0.6, "spin_orbit_coupling_included": true, "bare_ionisation_energy_eV": 3.3, "bare_electron_affinity_eV": 2.36}, "film": {"formula": "RbTmO2", "space_group": "R-3m", "lattice_lengths_A": [3.403, 3.403, 19.381], "face": "(0001)", "cells_in_the_ending": 2, "outer_planes_before_relaxing": "Rb, O₂ at 2.1 Å", "on_the_relaxed_bare_face": "each element's outermost atom lies at a depth of 0.0 Å for Rb, 1.8 Å for O and 2.9 Å for Tm", "note": "The lattice lengths are the unstrained crystal's, and the bare levels the strained film's.", "hse06_gap_eV": 5.12, "r2scan_rvv10_gap_without_spin_orbit_coupling_eV": 4.12, "spin_orbit_coupling_included": true, "bare_ionisation_energy_eV": 2.13, "bare_electron_affinity_eV": -2.99}, "fit": "10 cells of RbTmO₂(0001) on 2 of SrAgP(10-12), with [1-540] along [1-210], in 98.6 Å² and 216 atoms; the film is strained by +2.5% and −4.0% in the plane and +0.5% along its normal", "values": {"valence_offset_eV": -0.32, "conduction_offset_eV": 3.85, "work_of_separation_J_per_m2": 0.24, "shortest_distance_across_A": 3.57, "interface_dipole_eV": -1.49, "alignment": "straddling (type I), with the lower conduction edge in SrAgP and the higher valence edge in SrAgP"}, "standard_errors": {}, "definitions": {"valence_offset_eV": "The film's valence edge less the substrate's.", "conduction_offset_eV": "The film's conduction edge less the substrate's.", "work_of_separation_J_per_m2": "The energy to part the interface into two relaxed slabs, with the film still strained.", "shortest_distance_across_A": "The shortest distance between an atom of the substrate and one of the film.", "interface_dipole_eV": "How far joining raises the film's levels against the substrate's, from where a common vacuum level puts them."}, "search": ["the learned potential PET-MAD, with D3's dispersion, relaxed 32 placings, and has a work of separation of 0.35 J/m² for this one", "SrAgP ends, before relaxing and in one cell of its face, in AgP, Sr₂ at 0.5 Å, AgP at 0.9 Å, AgP at 2.8 Å", "RbTmO₂(0001) is made neutral by a partly filled outer plane, and ends, before relaxing and in 2 cells of its face, in Rb, O₂ at 2.1 Å", "the potential has no spin, and was given Y in place of Tm"], "other_endings": [], "bonding": "shortest distance across 3.57 Å (Rb–Ag, the film's atom first); contacts within 1.17 times their covalent radii and 0.7 Å of both atoms' shortest: Rb–Ag 3.0 per nm² at 3.57–4.07 Å, Rb–P 1.0 per nm² at 3.81 Å, Rb–Sr 5.1 per nm² at 4.01–4.51 Å", "structure": {"cell_A": [[-8.788, 0.0, 0.0], [-4.394, -11.225, 0.0], [0.0, 0.0, 56.0]], "symbols": "Ag P Sr Sr Ag P Ag P Sr Sr Ag P Ag P Sr Sr Ag P Ag P Sr Sr Ag P Ag P Sr Sr Ag P Ag P Sr Sr Ag P Ag P Sr Sr Ag P Ag P Sr Sr Ag P Ag P Sr Sr Ag P Ag P Sr Sr Ag P Ag P Sr Sr Ag P Ag P Sr Sr Ag P Ag P Sr Sr Ag P Ag P Sr Sr Ag P Ag P Sr Sr Ag P Ag P Sr Sr Ag P Rb O O Tm Tm O O Rb Rb O O Tm Tm O O Rb Rb O O Tm Tm O O Rb Rb O O Tm Tm O O Rb Rb O O Tm Tm O O Rb Rb O O Tm Tm O O Rb Rb O O Tm Tm O O Rb Rb O O Tm Tm O O Rb Rb O O Tm Tm O O Rb Rb O O Tm Tm O O Rb Rb O O Tm Tm O O Rb Rb O O Tm Tm O O Rb Rb O O Tm Tm O O Rb Rb O O Tm Tm O O Rb Rb O O Tm Tm O O Rb", "substrate_atoms": 96, "positions_from_the_learned_potential_A": [[-6.59, -9.89, 6.66], [-4.39, -4.53, 6.68], [-6.59, -6.64, 6.83], [-4.4, -1.31, 7.07], [-6.59, -3.57, 7.31], [-8.78, -9.25, 7.31], [-4.39, -7.46, 9.18], [-6.59, -1.81, 9.26], [-4.39, -4.25, 9.73], [-6.59, -9.84, 9.79], [-8.78, -1.01, 10.24], [-6.59, -6.68, 10.2], [-6.59, -4.91, 12.06], [-4.39, -10.52, 12.06], [-6.59, -1.67, 12.53], [-4.39, -7.29, 12.53], [-6.59, -9.66, 12.99], [-8.79, -4.05, 12.99], [-4.39, -2.33, 14.86], [-6.59, -7.94, 14.86], [-4.39, -10.32, 15.33], [-6.59, -4.71, 15.33], [-8.79, -7.08, 15.79], [-6.59, -1.47, 15.79], [-6.59, -10.98, 17.66], [-4.39, -5.36, 17.66], [-6.59, -7.74, 18.12], [-4.39, -2.13, 18.12], [-6.59, -4.5, 18.59], [-8.79, -10.12, 18.59], [-4.39, -8.4, 20.45], [-6.59, -2.78, 20.45], [-4.39, -5.16, 20.92], [-6.59, -10.77, 20.92], [-8.79, -1.92, 21.39], [-6.59, -7.54, 21.39], [-6.59, -5.79, 23.18], [-4.4, -0.16, 23.25], [-6.59, -2.57, 23.75], [-4.4, -8.18, 23.65], [-6.58, -10.56, 24.23], [-8.79, -5.0, 24.18], [-4.39, -3.3, 26.23], [-6.58, -8.85, 26.16], [-4.42, -0.19, 26.42], [-6.6, -5.58, 26.28], [-8.77, -8.12, 26.86], [-6.6, -2.35, 26.91], [-10.98, -9.89, 6.66], [-8.79, -4.53, 6.68], [-10.98, -6.64, 6.83], [-8.79, -1.31, 7.07], [-2.19, -3.57, 7.31], [-4.39, -9.25, 7.31], [-8.79, -7.46, 9.18], [-2.19, -1.81, 9.26], [-8.79, -4.25, 9.73], [-10.99, -9.84, 9.79], [-4.39, -1.01, 10.24], [-10.98, -6.68, 10.2], [-2.2, -4.91, 12.06], [-8.79, -10.52, 12.06], [-2.2, -1.67, 12.53], [-8.79, -7.29, 12.53], [-10.98, -9.66, 12.99], [-4.39, -4.05, 12.99], [-8.79, -2.33, 14.86], [-10.98, -7.94, 14.86], [-8.79, -10.32, 15.33], [-2.2, -4.71, 15.33], [-4.39, -7.08, 15.79], [-2.2, -1.47, 15.79], [-10.98, -10.98, 17.66], [-8.79, -5.36, 17.66], [-10.98, -7.74, 18.12], [-8.79, -2.13, 18.12], [-2.2, -4.5, 18.59], [-4.39, -10.12, 18.59], [-8.79, -8.4, 20.45], [-2.2, -2.78, 20.45], [-8.79, -5.16, 20.92], [-10.98, -10.77, 20.92], [-4.39, -1.92, 21.39], [-10.98, -7.54, 21.39], [-10.99, -5.81, 23.21], [-8.78, -0.17, 23.26], [-2.2, -2.58, 23.74], [-8.78, -8.19, 23.66], [-10.99, -10.52, 24.21], [-4.39, -4.99, 24.19], [-8.79, -3.28, 26.16], [-10.97, -8.85, 26.21], [-8.76, -0.15, 26.51], [-2.19, -5.55, 26.38], [-4.4, -8.09, 26.83], [-2.18, -2.27, 26.85], [-3.31, -7.39, 49.34], [-11.03, -6.01, 47.38], [-11.41, -9.28, 47.48], [-4.57, -8.94, 46.36], [-10.27, -7.8, 46.22], [-3.41, -7.44, 45.06], [-9.08, -6.26, 45.11], [-11.43, -9.24, 43.01], [-10.99, -5.87, 43.01], [-10.26, -7.77, 40.9], [-4.55, -8.89, 40.9], [-9.09, -6.25, 39.76], [-3.38, -7.37, 39.76], [-11.43, -9.22, 38.63], [-10.99, -5.85, 38.63], [-4.55, -8.87, 36.52], [-10.26, -7.74, 36.52], [-3.36, -7.29, 34.51], [-12.62, -10.71, 34.46], [-10.98, -5.8, 33.18], [-11.43, -9.17, 33.34], [-4.51, -8.73, 32.19], [-10.29, -7.71, 32.08], [-3.47, -7.41, 30.2], [-9.46, -9.64, 49.34], [-8.4, -8.25, 47.38], [-4.38, -0.3, 47.48], [-10.72, -11.18, 46.36], [-7.63, -10.05, 46.22], [-9.56, -9.69, 45.06], [-6.44, -8.51, 45.11], [-4.4, -0.26, 43.01], [-8.36, -8.12, 43.01], [-7.63, -10.01, 40.9], [-10.7, -11.13, 40.9], [-6.45, -8.49, 39.76], [-9.53, -9.61, 39.76], [-4.4, -0.24, 38.63], [-8.36, -8.09, 38.63], [-10.7, -11.11, 36.52], [-7.62, -9.99, 36.52], [-9.5, -9.53, 34.51], [-5.6, -1.73, 34.47], [-8.34, -8.04, 33.17], [-4.4, -0.19, 33.33], [-10.66, -10.96, 32.19], [-7.66, -9.95, 32.08], [-9.63, -9.61, 30.18], [-2.43, -0.66, 49.34], [-5.76, -10.5, 47.38], [-1.74, -2.55, 47.48], [-3.69, -2.2, 46.36], [-0.6, -1.07, 46.22], [-2.53, -0.71, 45.06], [-12.59, -10.76, 45.11], [-1.77, -2.5, 43.01], [-5.72, -10.36, 43.01], [-0.6, -1.03, 40.9], [-3.67, -2.15, 40.9], [-12.6, -10.74, 39.76], [-2.5, -0.63, 39.76], [-1.76, -2.48, 38.63], [-5.72, -10.34, 38.63], [-3.67, -2.13, 36.52], [-0.59, -1.01, 36.52], [-2.47, -0.56, 34.51], [-2.95, -3.98, 34.47], [-5.71, -10.29, 33.17], [-1.76, -2.44, 33.32], [-3.64, -2.0, 32.2], [-0.63, -0.96, 32.08], [-2.61, -0.7, 30.18], [-8.58, -2.9, 49.34], [-7.52, -1.52, 47.38], [-7.9, -4.79, 47.48], [-9.84, -4.45, 46.36], [-6.75, -3.31, 46.22], [-8.68, -2.95, 45.06], [-5.56, -1.77, 45.11], [-7.92, -4.75, 43.01], [-7.48, -1.38, 43.01], [-6.75, -3.28, 40.9], [-9.82, -4.4, 40.9], [-5.57, -1.76, 39.76], [-8.65, -2.88, 39.76], [-7.92, -4.73, 38.63], [-7.48, -1.36, 38.63], [-9.82, -4.38, 36.52], [-6.75, -3.25, 36.52], [-8.62, -2.8, 34.51], [-9.1, -6.22, 34.45], [-7.47, -1.31, 33.17], [-7.91, -4.69, 33.31], [-9.79, -4.24, 32.18], [-6.76, -3.2, 32.09], [-8.73, -2.89, 30.11], [-5.95, -5.15, 49.34], [-4.88, -3.76, 47.38], [-5.26, -7.04, 47.48], [-7.2, -6.69, 46.36], [-4.12, -5.56, 46.22], [-6.04, -5.2, 45.06], [-2.93, -4.02, 45.11], [-5.28, -6.99, 43.01], [-4.84, -3.63, 43.01], [-4.11, -5.52, 40.9], [-7.19, -6.64, 40.9], [-2.94, -4.0, 39.76], [-6.01, -5.12, 39.76], [-5.28, -6.97, 38.63], [-4.84, -3.6, 38.63], [-7.18, -6.62, 36.52], [-4.11, -5.5, 36.52], [-5.99, -5.05, 34.52], [-6.47, -8.47, 34.45], [-4.83, -3.55, 33.21], [-5.28, -6.93, 33.32], [-7.14, -6.47, 32.17], [-4.13, -5.45, 32.09], [-6.01, -4.98, 30.17]], "relaxed_positions_A": [[-6.59, -9.89, 6.66], [-4.39, -4.53, 6.68], [-6.59, -6.64, 6.83], [-4.4, -1.31, 7.07], [-6.59, -3.57, 7.31], [-8.78, -9.25, 7.31], [-4.39, -7.46, 9.18], [-6.59, -1.81, 9.26], [-4.39, -4.25, 9.73], [-6.59, -9.84, 9.79], [-8.78, -1.01, 10.24], [-6.59, -6.68, 10.2], [-6.59, -4.91, 12.06], [-4.39, -10.52, 12.06], [-6.59, -1.67, 12.53], [-4.39, -7.29, 12.53], [-6.59, -9.66, 12.99], [-8.79, -4.05, 12.99], [-4.39, -2.33, 14.86], [-6.59, -7.94, 14.86], [-4.39, -10.32, 15.33], [-6.59, -4.71, 15.33], [-8.79, -7.08, 15.79], [-6.59, -1.47, 15.79], [-6.59, -10.98, 17.66], [-4.39, -5.36, 17.66], [-6.59, -7.74, 18.12], [-4.39, -2.13, 18.12], [-6.59, -4.5, 18.59], [-8.79, -10.12, 18.59], [-4.39, -8.4, 20.45], [-6.59, -2.78, 20.45], [-4.39, -5.16, 20.92], [-6.59, -10.77, 20.92], [-8.79, -1.92, 21.39], [-6.59, -7.54, 21.39], [-6.59, -5.83, 23.22], [-4.4, -0.16, 23.26], [-6.59, -2.6, 23.75], [-4.4, -8.22, 23.69], [-6.59, -10.61, 24.26], [-8.79, -5.03, 24.2], [-4.39, -3.33, 26.16], [-6.58, -8.83, 26.14], [-4.41, -0.26, 26.53], [-6.59, -5.62, 26.35], [-8.78, -8.27, 26.87], [-6.6, -2.38, 26.85], [-10.98, -9.89, 6.66], [-8.79, -4.53, 6.68], [-10.98, -6.64, 6.83], [-8.79, -1.31, 7.07], [-2.19, -3.57, 7.31], [-4.39, -9.25, 7.31], [-8.79, -7.46, 9.18], [-2.19, -1.81, 9.26], [-8.79, -4.25, 9.73], [-10.99, -9.84, 9.79], [-4.39, -1.01, 10.24], [-10.98, -6.68, 10.2], [-2.2, -4.91, 12.06], [-8.79, -10.52, 12.06], [-2.2, -1.67, 12.53], [-8.79, -7.29, 12.53], [-10.98, -9.66, 12.99], [-4.39, -4.05, 12.99], [-8.79, -2.33, 14.86], [-10.98, -7.94, 14.86], [-8.79, -10.32, 15.33], [-2.2, -4.71, 15.33], [-4.39, -7.08, 15.79], [-2.2, -1.47, 15.79], [-10.98, -10.98, 17.66], [-8.79, -5.36, 17.66], [-10.98, -7.74, 18.12], [-8.79, -2.13, 18.12], [-2.2, -4.5, 18.59], [-4.39, -10.12, 18.59], [-8.79, -8.4, 20.45], [-2.2, -2.78, 20.45], [-8.79, -5.16, 20.92], [-10.98, -10.77, 20.92], [-4.39, -1.92, 21.39], [-10.98, -7.54, 21.39], [-10.99, -5.84, 23.24], [-8.79, -0.16, 23.26], [-2.2, -2.6, 23.75], [-8.78, -8.22, 23.68], [-10.99, -10.59, 24.26], [-4.39, -5.02, 24.19], [-8.79, -3.31, 26.13], [-11.0, -8.83, 26.18], [-8.77, -0.21, 26.61], [-2.2, -5.59, 26.4], [-4.41, -8.18, 26.9], [-2.19, -2.32, 26.82], [-3.31, -7.37, 49.3], [-11.04, -5.99, 47.34], [-11.41, -9.26, 47.45], [-4.57, -8.91, 46.32], [-10.27, -7.78, 46.18], [-3.41, -7.42, 45.02], [-9.08, -6.24, 45.08], [-11.43, -9.22, 42.97], [-11.0, -5.85, 42.97], [-10.27, -7.74, 40.86], [-4.55, -8.87, 40.86], [-9.09, -6.22, 39.72], [-3.38, -7.35, 39.72], [-11.43, -9.2, 38.59], [-10.99, -5.83, 38.59], [-4.55, -8.84, 36.48], [-10.26, -7.72, 36.48], [-3.36, -7.28, 34.41], [-12.62, -10.71, 34.36], [-10.98, -5.79, 33.18], [-11.43, -9.17, 33.31], [-4.51, -8.73, 32.2], [-10.29, -7.7, 32.08], [-3.49, -7.4, 30.26], [-9.47, -9.62, 49.3], [-8.4, -8.23, 47.34], [-4.38, -0.28, 47.45], [-10.72, -11.16, 46.32], [-7.63, -10.03, 46.18], [-9.56, -9.67, 45.02], [-6.44, -8.49, 45.08], [-4.4, -0.24, 42.97], [-8.36, -8.1, 42.97], [-7.63, -9.99, 40.86], [-10.7, -11.11, 40.86], [-6.46, -8.47, 39.72], [-9.53, -9.59, 39.72], [-4.4, -0.22, 38.59], [-8.36, -8.07, 38.59], [-10.7, -11.09, 36.48], [-7.63, -9.97, 36.48], [-9.5, -9.52, 34.41], [-5.6, -1.72, 34.37], [-8.34, -8.03, 33.17], [-4.4, -0.19, 33.3], [-10.66, -10.96, 32.19], [-7.66, -9.94, 32.09], [-9.6, -9.57, 30.25], [-2.44, -0.64, 49.3], [-5.76, -10.48, 47.34], [-1.75, -2.53, 47.45], [-3.69, -2.18, 46.32], [-0.6, -1.05, 46.18], [-2.53, -0.69, 45.02], [-12.6, -10.73, 45.08], [-1.77, -2.48, 42.97], [-5.72, -10.34, 42.97], [-0.6, -1.01, 40.86], [-3.67, -2.13, 40.86], [-12.61, -10.71, 39.72], [-2.5, -0.61, 39.72], [-1.77, -2.46, 38.59], [-5.72, -10.32, 38.59], [-3.67, -2.11, 36.48], [-0.6, -0.99, 36.48], [-2.47, -0.55, 34.41], [-2.95, -3.97, 34.37], [-5.71, -10.29, 33.17], [-1.76, -2.44, 33.29], [-3.64, -2.0, 32.22], [-0.63, -0.96, 32.08], [-2.61, -0.69, 30.24], [-8.59, -2.88, 49.3], [-7.52, -1.5, 47.34], [-7.9, -4.77, 47.45], [-9.84, -4.42, 46.32], [-6.75, -3.29, 46.18], [-8.68, -2.93, 45.02], [-5.57, -1.75, 45.08], [-7.92, -4.73, 42.97], [-7.48, -1.36, 42.97], [-6.75, -3.25, 40.86], [-9.83, -4.38, 40.86], [-5.58, -1.73, 39.72], [-8.65, -2.86, 39.72], [-7.92, -4.71, 38.59], [-7.48, -1.34, 38.59], [-9.82, -4.35, 36.48], [-6.75, -3.23, 36.48], [-8.63, -2.79, 34.4], [-9.1, -6.22, 34.35], [-7.47, -1.3, 33.17], [-7.92, -4.68, 33.28], [-9.79, -4.24, 32.19], [-6.76, -3.2, 32.11], [-8.72, -2.86, 30.18], [-5.95, -5.13, 49.3], [-4.88, -3.74, 47.34], [-5.26, -7.02, 47.45], [-7.2, -6.67, 46.32], [-4.12, -5.54, 46.18], [-6.05, -5.18, 45.02], [-2.93, -4.0, 45.08], [-5.28, -6.97, 42.97], [-4.84, -3.61, 42.97], [-4.11, -5.5, 40.86], [-7.19, -6.62, 40.86], [-2.94, -3.98, 39.72], [-6.02, -5.1, 39.72], [-5.28, -6.95, 38.59], [-4.84, -3.58, 38.59], [-7.19, -6.6, 36.48], [-4.11, -5.48, 36.48], [-6.0, -5.05, 34.42], [-6.47, -8.46, 34.35], [-4.83, -3.54, 33.22], [-5.28, -6.92, 33.3], [-7.14, -6.47, 32.17], [-4.13, -5.44, 32.1], [-5.97, -4.94, 30.25]], "largest_force_eV_per_A": 0.027}, "notes_on_the_results": {"warnings": ["Alone, the slab of RbTmO₂ has states deep in its gap, as a face that isn't fully reconstructed does. Its bare levels, the dipole and the work may therefore be far from a real surface's, and so may the line-up where the crystals hardly bond.", "The joined cell has next to no gap in r²SCAN, so the offsets depend on how the states there are filled."]}, "run_times": ["structure search with the learned potential PET-MAD and D3 (216 atoms): 172 s on 16 vCPUs (Intel Xeon).", "r²SCAN+rVV10 potentials and edges of a bulk crystal in our DFT code, 2 runs (4 to 6 atoms): 4 to 5 s each on 16 vCPUs (AMD EPYC).", "HSE06 band edges of a bulk crystal in our DFT code (6 atoms): 20 s on 16 vCPUs (Intel Xeon).", "HSE06 band edges of a bulk crystal in our DFT code (4 atoms): 40 s on 16 vCPUs (AMD EPYC).", "r²SCAN+rVV10 relaxation of a slab in our DFT code, 2 runs (96 to 216 atoms): 133 to 1,542 s each on 16 vCPUs (AMD EPYC).", "r²SCAN+rVV10 single point of a slab in our DFT code (216 atoms): 3,994 s on 60 vCPUs (Intel Xeon).", "r²SCAN+rVV10 single point of a slab in our DFT code (96 atoms): 80 s on 16 vCPUs (AMD EPYC).", "r²SCAN+rVV10 relaxation of a slab in our DFT code (120 atoms): 962 s on 16 vCPUs (AMD EPYC).", "r²SCAN+rVV10 single point of a slab in our DFT code (120 atoms): 537 s on 16 vCPUs (Intel Xeon)."]}